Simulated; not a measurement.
{"capacitor": "A film of wurtzite GaN (0001), 8 cation planes thick, at the polar bulk's lattice, between N-ended WN(0001) electrodes", "model": "It's a periodic stack at 0 K, which starts as one domain with abrupt, coherent interfaces, though the search may move their outermost anions. One slab of the electrode joins the film's top to the next image's bottom, which shorts the capacitor. The cell's area is 26.3 Å², each plane has 3 of the film's cations, and the electrodes are strained onto it. Unless a change is named, the film starts stoichiometric, in whole bilayers. Polarisation is counted from the flat, layered form's, so it points to the metal-polar face.", "method": "Plane-wave PAW DFT in VASP 6.6.1 at 520 eV, with 6 irreducible k-points, Gaussian smearing of 0.15 eV and no spin. For each face the learned potential PET-MAD proposed structures, from a basin-hopping search of the registry and the outermost atoms' places, at one orientation of the electrode. Where it found several low ones, they were ranked by three DFT steps each, in a film of 6 cation planes whose middle was held as in the bulk. The whole stack's atoms and its third cell vector were then relaxed in r²SCAN+rVV10, with PET-MAD proposing the steps. Every other method is a single point on that structure. A barrier is the distance from the Fermi level to the film's band edge, extrapolated to its outermost cations along the straight line of the electrostatic potential at its middle's atoms, whose slope is the field. In a polar (001) fluorite that line is fitted with a tail from each face, which falls to 31% a plane, so its field is the one that the middle would have without the faces' distortions. r²SCAN+rVV10's edges are those of a crystal that repeats the film's middle, on a Γ-centred mesh and without spin–orbit coupling. Each other method's edges are those, moved by its difference from r²SCAN+rVV10 in the bulk. r²SCAN+rVV10, PBEsol, LDA and RPBE, whose gaps are too small, are each self-consistent in the whole stack. The values with HSE06's edges keep r²SCAN+rVV10's potential and Fermi level in the stack. Here HSE06 is also self-consistent in the whole stack, electrode included, on a coarser mesh of 2 irreducible k-points. Its difference from r²SCAN+rVV10 on that mesh is added to r²SCAN+rVV10's values on the usual one. A hybrid isn't reliable in metals, so neither HSE06 value is a reference for the other. As a second code, Quantum ESPRESSO 7.5 repeats PBEsol on the same structure and k-points, with PseudoDojo's norm-conserving pseudopotentials at 84 Ry.", "known_errors": "These ideal interfaces miss our marks against measured ones, which are rough, oxidised and full of defects. Our 52 barriers with HSE06's edges are a mean of 0.6 eV (28%) off, counting three that we couldn't calculate as wholly wrong, and their changes between electrodes 0.47 eV (94%), with 71% of signs right. In GaN the Fermi level always came out too near the valence band, by up to 1.2 eV. In our own tests, HSE06 in the whole stack differed from its edges alone by a mean of 0.15 eV, and by up to 0.7 (25%). An electrode twice as thick moved two stacks' barriers by up to 0.07 eV (3%), and Quantum ESPRESSO matched VASP's PBEsol barriers to a mean of 0.01 eV (under 1%). Faces of nearly the same energy can have very different barriers, and the search can miss a lower one. Between HfO₂, Hf₀.₅Zr₀.₅O₂ and ZrO₂ on one electrode, beyond the usual shift between those films, 30% of the barriers differed by over 0.25 eV (14% of their mean), and the worst by 2.5 eV, which can reverse the change on switching. So such a difference may come from the face that was found, and not from the film or electrode.", "numerical_checks": "The relaxation took 11 DFT points, and left a largest force of 0.035 eV/Å. A single point with spin ended with no moment over 0.05 µB. A finer k-mesh moves PBEsol's barriers by up to 0.015 eV (0.8% of its gap), and the voltage across the film from 0.059 to 0.086 V (by 46%).", "doubts": ["Some of these results are doubtful; see the notes after them."], "the_film's_bulk": {"lattice": "stress-free", "atoms_in_its_cell": 4, "that_cell's_r²SCAN+rVV10_edges_A": [3.181, 3.181, 5.181], "angles_deg": [90.0, 90.0, 120.0], "gaps_eV": {"r²SCAN+rVV10": 2.32, "PBEsol": 1.91, "LDA": 1.96, "RPBE": 2.01, "TASK": 3.0, "HSE06": 3.25}, "the_polar_phase's_r²SCAN+rVV10_polarisation_across_the_film_uC_per_cm2": 133.9, "its_PBEsol_optical_permittivity": 5.9}, "the_electrodes": {"crystal": "NiAs-type WN", "face": "N-ended WN(0001)", "r²SCAN+rVV10_bulk_a_b_c_A": [2.826, 2.826, 5.783], "principal_strains_to_fit_the_film_percent": [-2.5, -2.5], "atomic_planes": 7, "atoms_in_its_first_plane": {"N": 4}}, "outcome_polarised_upwards": "It stays polar, with 100% of the bulk's polarisation across its middle.", "barriers_at_the_bottom_and_top_eV": {"HSE06's edges on r²SCAN+rVV10's line-up": {"for_electrons": [1.95, 2.03], "for_holes": [1.32, 1.24]}, "r²SCAN+rVV10": {"for_electrons": [1.58, 1.65], "for_holes": [0.75, 0.68]}, "PBEsol": {"for_electrons": [1.25, 1.31], "for_holes": [0.67, 0.61]}, "LDA": {"for_electrons": [1.31, 1.37], "for_holes": [0.67, 0.61]}, "RPBE": {"for_electrons": [1.33, 1.39], "for_holes": [0.69, 0.64]}, "HSE06 in the whole stack": {"for_electrons": [2.24, 2.35], "for_holes": [1.03, 0.92]}, "PBEsol in Quantum ESPRESSO": {"for_electrons": [1.23, 1.31], "for_holes": [0.71, 0.63]}}, "upward_field_in_the_film_MV_per_cm": {"r²SCAN+rVV10": 0.4, "PBEsol": 0.3, "LDA": 0.4, "RPBE": 0.3, "HSE06 in the whole stack": 0.6, "PBEsol in Quantum ESPRESSO": 0.4}, "barriers_on_the_coarser_mesh_eV": {"r²SCAN+rVV10": {"for_electrons": [1.61, 1.63], "for_holes": [0.72, 0.7]}, "HSE06": {"for_electrons": [2.27, 2.32], "for_holes": [0.99, 0.94]}}, "notes_on_the_results": {"doubts": ["In this stack, the bottom electrode's plane 2, counted from the film, rearranged, with atoms 1.0 Å (rms) from its crystal's sites.", "In this stack, the top electrode's plane 1, counted from the film, slid over the next by 1.6 Å, out of its crystal's stacking."]}, "run_times": ["search for an interface's structure with the learned potential PET-MAD, 2 runs (52 atoms): 215 to 265 s each on 32 vCPUs (AMD EPYC, Intel Xeon).", "first relaxation of a capacitor with the learned potential PET-MAD, 4 runs (64 to 76 atoms): 12 to 18 s each on 8 vCPUs (AMD EPYC).", "PBEsol single points of a capacitor, and of a crystal that repeats its film's middle, in Quantum ESPRESSO (76 atoms): 1,225 s on 32 vCPUs (Intel Xeon)."]}